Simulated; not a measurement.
{"series": "Adsorption of the hydrides of group 16 on β-Si₃N₄(0001) with 6.0 NH₂ and 6.0 NH per nm², beyond DFT", "what_changes": "the element", "about": "These values are gathered from the members' own records, and the series may have further members that aren't given here. A pair of members is compared in the methods that have both. The methods disagree on it if two put it in opposite orders, each by more than any stated margin, and it's otherwise too close to tell if one is within that margin. Signs are counted likewise. A percentage is null where the mean size is within the margin. Agreement between methods doesn't show that they're right.", "quantities": [{"quantity": "adsorption energy, in eV", "methods_and_checks": ["Plane-wave PAW DFT, with one adsorbate in a periodic slab's cell. A learned potential proposed the poses, r²SCAN+rVV10 relaxed the best, and the other functionals took its lowest structure, which they relaxed again on metals and left as it was elsewhere, so another form may be lower in them. Each value is for the lowest structure found in which the adsorbate stays whole, counted from the clean slab and the free adsorbate, and is negative for binding. A member that reacted in every start, or in effect in its lowest structure, is missing. Reactions weren't searched for and no barrier was calculated, so a member with no remark on a lower product may be only metastable too. Members can also differ in their cell, as each one's coverage shows, and unlike surfaces in their slab's thickness and in how fully they're ended. The methods beyond DFT are single points on r²SCAN+rVV10's structures. The RPA takes the whole slab and PBEsol's orbitals, and rSE adds renormalised single excitations. A CCSD(T)-corrected value is RPA+rSE's on the slab, or failing that r²SCAN+rVV10's, plus CCSD(T)'s difference from it on a capped cluster."], "members": [{"member": "H2O", "note": "0.7 per nm²; hydrogen-bonded; in r²SCAN+rVV10 its class is unchecked against measurements; in CCSD(T) its class is unchecked against measurements", "CCSD(T)-corrected": -0.43, "RPA+rSE": -0.51, "RPA": -0.35, "r²SCAN+rVV10": -0.57, "rev-vdW-DF2": -0.47, "RPBE-D3": -0.55, "HSE06-D3": -0.51, "ωB97M-V": -0.5}, {"member": "H2S", "note": "0.7 per nm²; hydrogen-bonded; in r²SCAN+rVV10 its class is unchecked against measurements; in CCSD(T) its class is unchecked against measurements", "CCSD(T)-corrected": -0.25, "RPA+rSE": -0.26, "RPA": -0.18, "r²SCAN+rVV10": -0.32, "rev-vdW-DF2": -0.28, "RPBE-D3": -0.33, "HSE06-D3": -0.36, "ωB97M-V": -0.28}], "agreement": {"margin": 0.05, "all methods": {"on_each_member's_sign": {"agree": 2, "disagree": 0}, "on_each_pair's_order": {"agree": 1, "disagree": 0}}, "RPA+rSE against CCSD(T)-corrected": {"on_each_member's_sign": {"agree": 2, "disagree": 0}, "on_each_pair's_order": {"agree": 1, "disagree": 0}, "mean_difference": -0.045, "mean_absolute_difference_as_percent_of_the_mean_size": 13.2, "mean_absolute_difference_in_changes_between_members_as_percent_of_their_mean_size": 38.9}, "RPA against CCSD(T)-corrected": {"on_each_member's_sign": {"agree": 2, "disagree": 0}, "on_each_pair's_order": {"agree": 1, "disagree": 0}, "mean_difference": 0.075, "mean_absolute_difference_as_percent_of_the_mean_size": 22.1, "mean_absolute_difference_in_changes_between_members_as_percent_of_their_mean_size": 5.6}, "r²SCAN+rVV10 against CCSD(T)-corrected": {"on_each_member's_sign": {"agree": 2, "disagree": 0}, "on_each_pair's_order": {"agree": 1, "disagree": 0}, "mean_difference": -0.105, "mean_absolute_difference_as_percent_of_the_mean_size": 30.9, "mean_absolute_difference_in_changes_between_members_as_percent_of_their_mean_size": 38.9}, "rev-vdW-DF2 against CCSD(T)-corrected": {"on_each_member's_sign": {"agree": 2, "disagree": 0}, "on_each_pair's_order": {"agree": 1, "disagree": 0}, "mean_difference": -0.035, "mean_absolute_difference_as_percent_of_the_mean_size": 10.3, "mean_absolute_difference_in_changes_between_members_as_percent_of_their_mean_size": 5.6}, "RPBE-D3 against CCSD(T)-corrected": {"on_each_member's_sign": {"agree": 2, "disagree": 0}, "on_each_pair's_order": {"agree": 1, "disagree": 0}, "mean_difference": -0.1, "mean_absolute_difference_as_percent_of_the_mean_size": 29.4, "mean_absolute_difference_in_changes_between_members_as_percent_of_their_mean_size": 22.2}, "HSE06-D3 against CCSD(T)-corrected": {"on_each_member's_sign": {"agree": 2, "disagree": 0}, "on_each_pair's_order": {"agree": 1, "disagree": 0}, "mean_difference": -0.095, "mean_absolute_difference_as_percent_of_the_mean_size": 27.9, "mean_absolute_difference_in_changes_between_members_as_percent_of_their_mean_size": 16.7}, "ωB97M-V against CCSD(T)-corrected": {"on_each_member's_sign": {"agree": 2, "disagree": 0}, "on_each_pair's_order": {"agree": 1, "disagree": 0}, "mean_difference": -0.05, "mean_absolute_difference_as_percent_of_the_mean_size": 14.7, "mean_absolute_difference_in_changes_between_members_as_percent_of_their_mean_size": 22.2}}}]}